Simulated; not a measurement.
{"property": "how strain changes a point defect's energies", "host": "α-quartz", "formula": "SiO2", "defect": "B on a site of Si paired with C on a site of O", "symbol": "B_Si–C_O", "method": "Plane-wave PAW DFT, in a supercell of 144 sites with one k-point away from Γ, Gaussian smearing of 0.01 eV and no symmetry, at 0 K and without vibrations, dispersion or spin–orbit coupling. Each charge starts from its own lowest site, structure and spin, which a search of many sites, rebonded shapes and random moves had found in r²SCAN and HSE06, without strain and with an older build. HSE06 relaxed the atoms to 0.005 eV/Å without strain, and to 0.01 at each strain of the series. DD-r²SCAN and r²SCAN each moved the atoms again, without strain. Each method has its own lattice and elastic constants, and its cutoff's middle is 510 eV in HSE06, 570 eV in DD-r²SCAN and 570 eV in r²SCAN. DD-r²SCAN is a dielectric-dependent global hybrid on r²SCAN, whose 41.7% of exact exchange is the inverse of r²SCAN's optical permittivity. G₀W₀ gives only the slope of the host's gap, on r²SCAN's orbitals and lattice and among 4×4×2 k-points, and warned that its gap or screening isn't converged. Each relaxed cell was searched for lower electronic states, with an open shell's net spin held. A strained one starts from the unstrained structure and magnetic order, so another form may come lower under strain. Dipoles come from the stress less the perfect supercell's, averaged over the defect's own symmetry. Charged formation energies have Kumagai and Oba's correction, with r²SCAN's static permittivity and its slope in the strain. Their dipoles take the band edge's own slope, in place of the program's estimated offset.", "known_error": "Against measurements, and as a share of their mean size, HSE06 missed the volumes of 12 dopants in Si, Ge, GaAs and diamond by 20% on average, the pressure shifts of 16 levels in Si, Ge, GaAs and InP by 19%, and the traceless dipoles of 6 defects in Si and diamond by 26%, with every clear sign right. Most of those levels' shifts are largely the band's own. No other host was checked, and so no oxide or nitride.", "definitions": "Strain and stress are positive in tension. The conventional cell's a lies along x and its b in the plane of x and y, and tensors are listed as xx, yy, zz, yz, xz and xy. The elastic dipole is minus the formation energy's slope in the strain, with the atoms' chemical potentials fixed. The relaxation volume is that energy's slope in the pressure, where 1 Å³ is 6.24 meV/GPa. It's the crystal's change of volume at a fixed number of sites. An atom's listed neighbours are only its nearest, and may leave out bonds that are over about a tenth longer. A charged defect's values depend on where its electrons go, and have the Fermi level tied to the valence band's top unless they name the conduction band. Where a strain splits either edge, dipoles and slopes take its mean, while the series takes the highest valence state and the lowest conduction one. Under biaxial strain the crystal is a film on the named plane with a free face, and under uniaxial stress a bar along the named direction with free sides, both by linear elasticity. Planes or directions that are alike in HSE06 are listed apart where another method tells them apart. They may be alike only by chance. Otherwise that method's state has less symmetry, or a slight distortion was averaged away in HSE06, and then which of them is singled out is arbitrary. Slopes are for the printed orientation under each equivalent plane or direction. The series takes at each sign the one that lowers the energy most, as if the defect could turn. Each charge is oriented and turned by itself, so the difference of two charges' printed slopes needn't be a level's. The values hold only for the printed form and its copies under the host's symmetry. Any form on an unlike site or along an unlike bond wasn't strained, though it can lie close in energy and have slopes of the other sign.", "notes": ["In this host relaxation volumes, and the slopes that follow from them, can depend on the supercell's size. In r²SCAN a larger supercell changed 5 of 14 tested states' relaxation volumes in this host by 12 to 26%.", "A charged state's volume from the pressure series' energies is rough in this host. A level that involves a strongly relaxed state can depend on the cell. ", "By the search it can also take the charge -3, -2 and +3, at which it wasn't strained.", "All the methods share a supercell and k-point that needn't have the host's symmetry. Where an unpaired electron has nearly equal orbitals to choose from, that can pick one or turn the dipole."], "host_crystal": {"space_group": "P3_221", "a_b_c_Å": {"HSE06": [4.982, 4.982, 5.467], "DD-r²SCAN": [4.904, 4.904, 5.392], "r²SCAN": [4.919, 4.919, 5.416]}, "volume_per_atom_Å3": {"HSE06": 13.06, "DD-r²SCAN": 12.48, "r²SCAN": 12.61}, "bulk_modulus_GPa": {"HSE06": 32, "DD-r²SCAN": 36, "r²SCAN": 38}, "elastic_constants_in_HSE06_GPa": {"C11": 87, "C12": -3, "C13": 7, "C14": 20, "C24": -20, "C33": 94, "C44": 55, "C56": 20, "C66": 45}, "band_gap_eV": {"HSE06": 7.7, "DD-r²SCAN": 10.63, "r²SCAN": 6.61}, "gap_under_pressure_meV_per_GPa": {"HSE06": 105.0, "DD-r²SCAN": 129.0, "r²SCAN": 93.1, "G₀W₀": 77.2}, "dipole_to_add_per_unit_charge_for_the_conduction_band_in_HSE06_eV": [3.5, 3.5, 3.0, 0.0, 0.0, 0.0]}, "states": [{"charge": 1, "net_spin_μB": 0, "structure_in_HSE06": {"point_group_within_0.1_Å": "1", "in_words": "One C lies between the sites, with 1 O at 1.26 Å and 1 B at 1.60 Å. One B has 2 O at 1.33 Å and 1 C at 1.60 Å, and lies 0.56 Å from a site of Si, which in the perfect crystal has 4 neighbours at a mean 1.61 Å. One O lies between the sites, with 2 Si at 1.60 to 1.64 Å. A site of O, which in the perfect crystal has 2 neighbours at a mean 1.61 Å, is empty, with 1 Si at 1.43 Å and 1 B at 1.91 Å from its middle. A site of O, which in the perfect crystal has 2 neighbours at a mean 1.61 Å, is empty, with 1 Si at 1.43 Å and 1 Si at 1.94 Å from its middle. The host's other largest moves are O by 0.72 Å, O by 0.56 Å, Si by 0.35 Å and O by 0.33 Å.", "nearest_atoms_Å": ["O -0.97 1.19 -0.19", "C 0.72 -1.26 -0.45", "B 1.00 -1.45 1.11", "O 1.06 -2.24 -1.17", "O -0.02 -1.79 1.89", "O 2.30 -1.36 1.42", "Si -1.44 2.58 0.55", "Si -0.28 0.27 -1.30", "O -1.92 3.73 -0.46", "O -3.67 5.79 -0.39"]}, "Bader_charges_and_volumes_in_HSE06": "C -0.17 e and 13.3 Å³; B +2.33 e and 2.0 Å³; O -1.67 e and 18.8 Å³; the perfect host's O -1.68 e and 18.2 Å³; the perfect host's Si +3.35 e and 2.7 Å³", "elastic_dipole_eV": {"HSE06": [-3.4, -14.7, 4.6, 3.1, 2.3, 8.2], "DD-r²SCAN": [-3.2, -13.5, 6.1, 3.6, 3.5, 7.7], "r²SCAN": [-2.7, -11.5, 6.4, 3.3, 3.8, 6.8]}, "relaxation_volume_Å3": {"HSE06": -25.8, "DD-r²SCAN": -19.0, "r²SCAN": -14.1}, "relaxation_volume_with_the_Fermi_level_at_the_conduction_band_Å3": {"HSE06": -9.0, "DD-r²SCAN": 1.7, "r²SCAN": 0.8}, "slopes_of_the_formation_energy": {"meV_per_%_of_biaxial_strain": {"(0 0 1)": {"HSE06": 188, "DD-r²SCAN": 177, "r²SCAN": 156}}, "meV_per_%_of_strain_under_uniaxial_stress": {"[1 0 0]": {"HSE06": 43, "DD-r²SCAN": 31, "r²SCAN": 26}, "[1 1 0]": {"HSE06": 47, "DD-r²SCAN": 33, "r²SCAN": 28}, "[0 1 0]": {"HSE06": 180, "DD-r²SCAN": 162, "r²SCAN": 142}}}}, {"charge": 0, "net_spin_μB": 1, "structure_in_HSE06": {"point_group_within_0.04_Å": "1", "in_words": "One C lies between the sites, with 1 O at 1.38 Å, 1 B at 1.56 Å and 1 Si at 1.87 Å. One B has 2 O at 1.35 Å and 1 C at 1.56 Å, and lies 0.55 Å from a site of Si, which in the perfect crystal has 4 neighbours at a mean 1.61 Å. A site of O, which in the perfect crystal has 2 neighbours at a mean 1.61 Å, is empty, with 1 Si at 1.37 Å and 1 B at 1.87 Å from its middle. The host's other largest moves are O by 0.72 Å, O by 0.63 Å, O by 0.55 Å and O by 0.43 Å. The largest moments, in μB, are 0.60 on C and 0.14 on O.", "nearest_atoms_Å": ["C -0.04 -0.30 -0.61", "B 0.29 -0.51 0.90", "O 0.36 -1.42 -1.31", "O -0.66 -0.83 1.81", "O 1.60 -0.51 1.22", "Si -0.94 1.10 -1.47", "O -1.68 2.08 -0.41", "O -2.62 4.63 -0.66"]}, "Bader_charges_and_volumes_in_HSE06": "C -0.82 e and 16.4 Å³; B +2.32 e and 2.0 Å³", "elastic_dipole_eV": {"HSE06": [-2.4, -13.1, 6.2, 3.9, 1.3, 7.2], "DD-r²SCAN": [-2.3, -11.1, 7.6, 4.1, 3.0, 6.9], "r²SCAN": [-2.1, -9.3, 7.6, 3.9, 3.3, 6.1]}, "relaxation_volume_Å3": {"HSE06": -18.7, "DD-r²SCAN": -11.8, "r²SCAN": -8.6}, "slopes_of_the_formation_energy": {"meV_per_%_of_biaxial_strain": {"(0 0 1)": {"HSE06": 164, "DD-r²SCAN": 146, "r²SCAN": 132}}, "meV_per_%_of_strain_under_uniaxial_stress": {"[1 0 0]": {"HSE06": 38, "DD-r²SCAN": 29, "r²SCAN": 27}, "[1 1 0]": {"HSE06": 38, "DD-r²SCAN": 21, "r²SCAN": 18}, "[0 1 0]": {"HSE06": 160, "DD-r²SCAN": 137, "r²SCAN": 120}}}}, {"charge": -1, "net_spin_μB": 2, "structure_in_HSE06": {"point_group_within_0.04_Å": "1", "in_words": "One B has 3 O at 1.47 to 1.48 Å and 1 C at 1.60 Å, and lies 0.20 Å from a site of Si, which in the perfect crystal has 4 neighbours at a mean 1.61 Å. One C has 1 B at 1.60 Å and 1 Si at 1.78 Å, and lies 0.21 Å from a site of O, which in the perfect crystal has 2 neighbours at a mean 1.61 Å. The largest moments, in μB, are 1.41 on C and 0.22 on Si.", "nearest_atoms_Å": ["B 0.51 0.22 -0.58", "C -0.57 -0.17 0.52", "O 0.10 1.49 -1.21", "O 0.55 -0.82 -1.62", "O 1.84 0.42 0.01", "Si -2.13 0.02 1.36"]}, "Bader_charges_and_volumes_in_HSE06": "B +2.38 e and 1.3 Å³; C -1.47 e and 22.4 Å³", "elastic_dipole_eV": {"HSE06": [2.0, -1.8, -1.1, 0.3, -2.3, 0.2], "DD-r²SCAN": [2.0, -1.9, -1.4, 0.3, -2.7, 0.3], "r²SCAN": [1.8, -1.7, -1.5, 0.2, -2.6, 0.3]}, "relaxation_volume_Å3": {"HSE06": -1.3, "DD-r²SCAN": -1.5, "r²SCAN": -1.4}, "relaxation_volume_with_the_Fermi_level_at_the_conduction_band_Å3": {"HSE06": -18.2, "DD-r²SCAN": -22.2, "r²SCAN": -16.3}, "slopes_of_the_formation_energy": {"meV_per_%_of_biaxial_strain": {"(0 0 1)": {"HSE06": -4, "DD-r²SCAN": -4, "r²SCAN": -5}}, "meV_per_%_of_strain_under_uniaxial_stress": {"[1 0 0]": {"HSE06": -20, "DD-r²SCAN": -23, "r²SCAN": -22}, "[1 1 0]": {"HSE06": -2, "DD-r²SCAN": -4, "r²SCAN": -3}, "[0 1 0]": {"HSE06": 17, "DD-r²SCAN": 21, "r²SCAN": 19}}}}], "levels": [{"transition": "(+1/0)", "above_the_valence_band_eV": {"HSE06": 3.39, "DD-r²SCAN": 4.94, "r²SCAN": 2.51}, "growth_of_its_distance_from_the_valence_band_meV_per_GPa": {"HSE06": 44, "DD-r²SCAN": 45, "r²SCAN": 34}, "growth_of_its_distance_from_the_conduction_band_meV_per_GPa": {"HSE06": 61, "DD-r²SCAN": 84, "r²SCAN": 59}}, {"transition": "(0/-1)", "notes": ["These charges' lowest forms are different centres, on unlike sites, along unlike axes or with their parts exchanged. So this level and its shifts hold only if the defect can move from one to the other."], "above_the_valence_band_eV": {"HSE06": 5.18, "DD-r²SCAN": 6.8, "r²SCAN": 4.26}, "growth_of_its_distance_from_the_valence_band_meV_per_GPa": {"HSE06": 109, "DD-r²SCAN": 64, "r²SCAN": 45}, "growth_of_its_distance_from_the_conduction_band_meV_per_GPa": {"HSE06": -4, "DD-r²SCAN": 65, "r²SCAN": 48}}], "agreement_of_the_methods": "Each of the defect's volumes and slopes has 3 methods. Of the 19 that aren't close to zero, they differ on the sign of 2 (the volume of the charge +1 at the conduction band and the shift of (0/-1) from the conduction band), and their range is a median 29% of the largest size. They agree on the order of the charges' volumes.", "series_in_HSE06": {"hydrostatic_pressure": {"volume_change_%": [-1.5, 0.0, 1.5], "pressure_GPa": [0.52, 0.0, -0.45], "band_gap_eV": [7.754, 7.702, 7.649], "charge_+1": {"change_in_formation_energy_meV": [-70, 0, 85], "the_same_at_the_conduction_band_meV": [-19, 0, 32], "mean_distance_from_C_to_its_1_nearest_O_Å": [1.264, 1.265, 1.265], "mean_distance_from_B_to_its_2_nearest_O_Å": [1.331, 1.331, 1.331]}, "charge_0": {"change_in_formation_energy_meV": [-51, 0, 64], "mean_distance_from_C_to_its_1_nearest_O_Å": [1.378, 1.379, 1.381], "mean_distance_from_B_to_its_2_nearest_O_Å": [1.353, 1.353, 1.353]}, "charge_-1": {"change_in_formation_energy_meV": [-4, 0, 0], "mean_distance_from_B_to_its_3_nearest_O_Å": [1.474, 1.474, 1.475], "mean_distance_from_C_to_its_1_nearest_B_Å": [1.595, 1.596, 1.598]}, "(+1/0)_above_the_valence_band_eV": [3.412, 3.392, 3.372], "(0/-1)_between_different_centres_above_the_valence_band_eV": [5.228, 5.181, 5.117]}, "biaxial_strain_on_(0 0 1)": {"strain_%": [-2.0, -1.0, 0.0, 1.0, 2.0], "stress_GPa": [-1.82, -0.88, 0.0, 0.78, 1.53], "volume_change_per_unit_strain": 1.85, "band_gap_eV": [7.834, 7.768, 7.702, 7.633, 7.55], "rise_of_the_valence_top_beyond_its_mean_slope_meV": [-1, -1, 0, 4, 21], "charge_+1": {"change_in_formation_energy_meV": [-347, -179, 0, 198, 434], "the_same_at_the_conduction_band_meV": [-215, -114, 0, 129, 282], "mean_distance_from_C_to_its_1_nearest_O_Å": [1.263, 1.264, 1.265, 1.266, 1.266], "mean_distance_from_B_to_its_2_nearest_O_Å": [1.331, 1.331, 1.331, 1.332, 1.332]}, "charge_0": {"change_in_formation_energy_meV": [-297, -156, 0, 177, 387], "mean_distance_from_C_to_its_1_nearest_O_Å": [1.376, 1.377, 1.379, 1.383, 1.388], "mean_distance_from_B_to_its_2_nearest_O_Å": [1.353, 1.353, 1.353, 1.353, 1.353]}, "charge_-1": {"change_in_formation_energy_meV": [6, 3, 0, -8, -31], "mean_distance_from_B_to_its_3_nearest_O_Å": [1.473, 1.474, 1.474, 1.475, 1.475], "mean_distance_from_C_to_its_1_nearest_B_Å": [1.592, 1.594, 1.596, 1.598, 1.6]}, "(+1/0)_above_the_valence_band_eV": [3.443, 3.416, 3.392, 3.371, 3.345], "(0/-1)_between_different_centres_above_the_valence_band_eV": [5.484, 5.34, 5.181, 4.996, 4.763]}, "uniaxial_stress_along_[1 0 0]_unless_another_is_named": {"strain_%": [-1.0, 0.0, 1.0], "stress_GPa": [-0.8, 0.0, 0.8], "volume_change_per_unit_strain": 0.89, "band_gap_eV": [7.733, 7.702, 7.657], "rise_of_the_valence_top_beyond_its_mean_slope_meV": [0, 0, 13], "charge_+1": {"direction": ["[0 1 0]", null, "[1 0 0]"], "change_in_formation_energy_meV": [-172, 0, 54], "the_same_at_the_conduction_band_meV": [-141, 0, 9], "mean_distance_from_C_to_its_1_nearest_O_Å": [1.264, 1.265, 1.265], "mean_distance_from_B_to_its_2_nearest_O_Å": [1.332, 1.331, 1.332]}, "charge_0": {"direction": ["[0 1 0]", null, "[1 0 0]"], "change_in_formation_energy_meV": [-150, 0, 38], "mean_distance_from_C_to_its_1_nearest_O_Å": [1.377, 1.379, 1.377], "mean_distance_from_B_to_its_2_nearest_O_Å": [1.353, 1.353, 1.353]}, "charge_-1": {"direction": ["[0 1 0]", null, "[1 0 0]"], "change_in_formation_energy_meV": [-17, 0, -34], "mean_distance_from_B_to_its_3_nearest_O_Å": [1.474, 1.474, 1.474], "mean_distance_from_C_to_its_1_nearest_B_Å": [1.596, 1.596, 1.599]}, "(+1/0)_above_the_valence_band_eV": [3.415, 3.392, 3.376], "(0/-1)_between_different_centres_above_the_valence_band_eV": [5.314, 5.181, 5.11]}}, "run_times": ["HSE06 relaxation and search for lower states of the perfect supercell, in the DFT code (144 atoms): 24 s on one H200.", "HSE06 relaxation and search for lower states, in the DFT code, 3 runs (144 atoms): 26 to 31 s each on one H100.", "HSE06 relaxations and searches for lower states under strain of the perfect supercell, in the DFT code (144 atoms): 37 s on one H100.", "HSE06 relaxations and searches for lower states under strain of the perfect supercell, in the DFT code, 3 runs (144 atoms): 38 to 68 s each on one H200.", "HSE06 relaxations and searches for lower states under strain, in the DFT code, 3 runs (144 atoms): 136 to 232 s each on one H100.", "DD-r²SCAN relaxation and search for lower states of the perfect supercell, in the DFT code (144 atoms): 47 s on one H200.", "DD-r²SCAN relaxation and search for lower states, in the DFT code, 3 runs (144 atoms): 42 to 55 s each on one H100.", "r²SCAN relaxation and search for lower states of the perfect supercell, in the DFT code (144 atoms): 97 s on 8 vCPUs (AMD EPYC).", "r²SCAN relaxation and search for lower states, in the DFT code, 3 runs (144 atoms): 139 to 565 s each on 8 vCPUs (AMD EPYC, Intel Xeon)."]}